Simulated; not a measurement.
{"formula": "Rb2SnTe3O12", "space_group": "R-3m", "property": "effective masses", "method": {"name": "r²SCAN without spin–orbit coupling or phonons, as the bare bands' conductivity masses, averaged over each edge's carriers at 300 K", "program": "The DFT code and BoltzTraP2 26.3.1", "known_error": "We have no test on bands as narrow as its holes', whose masses depend strongly on the functional, and whose real carriers often hop as small polarons, while in our tests the electrons' masses of 12 semiconductors were 8% off HSE06's."}, "notes": ["A carrier's mass is the harmonic mean over directions.", "The distance to the next band is the least at one k-point, among the states within 0.1 eV of the edge.", "Coordinates of k are in the reciprocal axes of the conventional cell.", "The remaining notes are on the crystal's structure and ground state.", "The gap of an oxide of Zn, Cd, In or tetravalent Sn in r²SCAN is often half the real one."], "values": {"electron_mass_mₑ": 0.32, "electron_masses_by_direction_mₑ": {"in the ab plane": 0.33, "along c": 0.3}, "electron_density_of_states_mass_mₑ": 0.31, "effective_density_of_conduction_states_at_300_K_per_cm3": 4.4e+18, "conduction_bottom_at": "Γ", "distance_to_the_next_conduction_band_eV": 4.14, "hole_mass_mₑ": 3.5, "hole_masses_by_direction_mₑ": {"in the ab plane": 4.9, "along c": 2.3}, "hole_density_of_states_mass_mₑ": 9.7, "effective_density_of_valence_states_at_300_K_per_cm3": 7.6e+20, "valence_top_at": "near k = (0.28, 0, 1.28)", "distance_to_the_next_valence_band_eV": 0.0}, "structure": {"cell": {"a": 7.232, "c": 17.615}, "sites": [["Rb", "6c", 0, 0, 0.3741], ["Sn", "3a", 0, 0, 0], ["Te", "9d", 0.5, 0, 0.5], ["O", "18h", 0.1312, 0.8688, 0.1877], ["O", "18h", 0.1378, 0.8622, 0.9378]], "relaxed_in": "r²SCAN", "starting_structure": "a guess, made by putting other elements into another crystal's structure, and relaxing or resizing it with learned potentials"}, "ground_state": {"method": "r²SCAN", "program": "dft", "energy_above_hull_meV_per_atom": 0, "magnetic_order": "none"}, "run_times": {"this_property": ["r²SCAN single point with band energies (18 atoms, 50 k-points, bands at 32 k-points): 21 s on 4 vCPUs (Intel Xeon).", "r²SCAN single point with band energies, 5 runs (18 atoms, 50 k-points): from 9 s (bands at 41 k-points) to 44 s (bands at 320 k-points) on 16 vCPUs (Intel Xeon), summing to 2.5 min.", "BoltzTraP2, band interpolation and Boltzmann transport (18 atoms, 5 bands, 486 irreducible k-points): 12 s on 4 vCPUs (Intel Xeon).", "Together these used 42 vCPU-minutes."]}}